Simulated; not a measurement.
{"material": "Cmcm YGe₃(010) on Fd-3m MgAl₂O₄(100)", "family": "metals on semiconductors and insulators", "design": {"substrate": "MgAl2O4", "film": "YGe3", "fit": 1}, "method": "One abrupt interface between two stoichiometric slabs in vacuum, at 0 K, with the film strained to the substrate. Indices are on the axes of each space group's standard setting. Each crystal was relaxed beforehand in r²SCAN+rVV10 in VASP. The learned potential PET-MAD ranked its faces and endings, and with D3 chose the arrangement, and but for magnetic metals and some other magnets set the film's thinning and inner displacements and each slab's far face, which DFT holds as they are. r²SCAN+rVV10 in our DFT code (PAW, 480 eV, dipole correction) relaxed up to 6 Å on each side of the interface, and the same atoms of each slab alone, for up to three pairs of endings. The values are those of the pair with the highest work of separation less the cost of its two cuts, which is the potential's less what the bare slabs gain in DFT. That pair's bare substrate is then looked up in a table, made once beforehand, of the slabs that this library's calculations relaxed for the same cut of that face. The lowest in the same cell and on the same k-mesh is taken, unless one on another mesh, or in a smaller cell that tiles this one, is clearly lower. Any with more paired anions is passed over. The table's slab is run as it stands, in this cell and on this k-mesh, and here it's 0.81 J/m² lower than the search's own. So the work of separation, the substrate's bare levels and the dipole are that slab's. The bare film is the search's own, and may not be its lowest. The field that carries the joined cell's band edges to the interface is still fitted with the search's own slab. Band edges are those of the unstrained bulk crystals in HSE06, plus any spin–orbit shift, lined up by the atoms' potentials in each slab's middle, and followed to the interface along any field there.", "check_against_measurements": {"summary": "The barriers were compared with published measurements on 249 pairs, whatever face was measured and with a pair's two barriers related by its measured gap, and were 0.45 eV off for electrons and 0.53 for holes (root mean square), with the largest misses on wide gaps. Their differences between two substrates under one metal beat predicting none, though for electrons only narrowly without the gaps of over 5 eV, but those between two metals on one substrate didn't: they were 0.44 eV off against 0.38, though 70% of those measured at 0.2 eV or more had the right sign. The works were compared with those of 62 pairs, mostly from liquid drops on ceramics or glass and then raised by 28% (the median by which the solid metals' calculated surface energies exceed their liquids' measured surface tensions), and were 0.76 J/m² too high on average, most of all on nitrides, SiC and diamond, and their differences were worse than predicting none (1.04 against 0.54 J/m²). The dipole is unchecked. Where two metals' barriers were calculated to differ by 0.65 eV or more, the measured difference was typically a third of that, so a ranking of metals is the calculation's, and may not hold in real contacts. The 25 electron barriers that were calculated at 0.6 eV or less, with 1.5 eV or more for holes, were 0.5 eV too low on average. About a fifth of the library was added after this comparison: most of its magnets, ordered alloys and semimetals, every crystal of over 24 atoms, and those with Pr, Nd or a noble gas. Eleven electron barriers with those metals, seven of them Cr's, were then 0.77 eV off, or 0.43 without Cr on BN, which was 2.2 eV too low. Three more were stopped unfinished.", "properties": {"electron barrier": {"bar": "missed, with an error in a change of substrate of 0.63 eV, against a bar of 0.40 and 1.31 for predicting no change", "least_change_taken_as_resolved": "0.65 eV"}, "hole barrier": {"bar": "missed, with an error in a change of substrate of 0.80 eV, against a bar of 0.40 and 1.71 for predicting no change", "least_change_taken_as_resolved": "0.8 eV"}}, "failed": {"a barrier's change between two metals on one substrate": "an error of 0.44 eV, against a bar of 0.40 and 0.38 for predicting no change", "work of separation": "an error in a change of 1.04 J/m², against a bar of 0.45 and 0.54 for predicting no change"}}, "known_limit": "Against measurements of liquid metals on crystals with a gap, this method's works of separation did worse than predicting no change. They are those of ideal, clean faces, and can be many times the measured ones, above all on diamond, SiC and nitrides. Our DFT code often warns that a k-mesh, which is shifted off Γ, lacks the crystal's symmetry. For 107 bulk crystals with that warning, the HSE06 gaps were within 0.1 eV of VASP's. Its effect on the slabs is untested.", "warnings": ["Nothing tests how far the two crystals would react in time, or whether this interface could be grown. Other faces, endings or oxygen contents can give very different values."], "caution": "Some of these results are doubtful; see the notes after them.", "substrate": {"formula": "MgAl2O4", "space_group": "Fd-3m", "lattice_lengths_A": [8.062, 8.062, 8.062], "face": "(100)", "cells_in_the_ending": 1, "outer_planes_before_relaxing": "AlO₂, Mg at 1.1 Å, Al₂O₄ at 2.1 Å (the cut goes through a plane of Al₂O₄, and leaves it partly filled, with AlO₂)", "on_the_relaxed_bare_face": "each element's outermost atom lies at a depth of 0.0 Å for O, 1.0 Å for Al and 1.2 Å for Mg", "hse06_gap_eV": 7.27, "r2scan_rvv10_gap_without_spin_orbit_coupling_eV": 6.22, "spin_orbit_coupling_included": false, "bare_ionisation_energy_eV": 8.99, "bare_electron_affinity_eV": 1.72}, "film": {"formula": "YGe3", "space_group": "Cmcm", "lattice_lengths_A": [3.998, 21.045, 3.886], "face": "(010)", "cells_in_the_ending": 1, "outer_planes_before_relaxing": "Y, Ge at 1.0 Å, Ge at 2.6 Å", "on_the_relaxed_bare_face": "each element's outermost atom lies at a depth of 0.0 Å for Y and 0.5 Å for Ge", "note": "The lattice lengths are the unstrained crystal's, and the bare levels the strained film's.", "bare_work_function_eV": 2.65}, "fit": "2 cells of YGe₃(010) on 1 of MgAl₂O₄(100), with [10-1] along [011], in 32.5 Å² and 95 atoms; the film is strained by +3.7% and +0.8% in the plane and −1.2% along its normal", "values": {"electron_barrier_eV": null, "hole_barrier_eV": null, "work_of_separation_J_per_m2": null, "shortest_distance_across_A": null, "interface_dipole_eV": null}, "standard_errors": {}, "definitions": {"electron_barrier_eV": "The substrate's conduction edge less the Fermi level.", "hole_barrier_eV": "The Fermi level less the substrate's valence edge.", "work_of_separation_J_per_m2": "The energy to part the interface into two relaxed slabs, with the film still strained.", "shortest_distance_across_A": "The shortest distance between an atom of the substrate and one of the film.", "interface_dipole_eV": "How far joining raises the film's levels against the substrate's, from where a common vacuum level puts them."}, "search": ["MgAl₂O₄ ends, before relaxing and in one cell of its face, in AlO₂, Mg at 1.1 Å, Al₂O₄ at 2.1 Å (the cut goes through a plane of Al₂O₄, and leaves it partly filled, with AlO₂)", "YGe₃ ends, before relaxing and in one cell of its face, in Y, Ge at 1.0 Å, Ge at 2.6 Å"], "other_endings": null, "bonding": null, "structure": {"cell_A": [[5.7, 0.0, 0.0], [0.0, 5.7, 0.0], [0.0, 0.0, 51.84]], "symbols": "O Al O Mg O O Al Al O O Mg O O Al Al O O Mg O O Al Al O O Mg O O Al Al O O Mg O O Al Al O O Mg O O Al Al O O Mg O O Al Al O O Mg O O Al Al O O Mg O Al O Ge Ge Ge Ge Y Ge Ge Y Ge Ge Ge Ge Y Ge Ge Y Ge Ge Ge Ge Y Ge Ge Y Ge Ge Ge Ge Y Ge Ge Y", "substrate_atoms": 63, "positions_from_the_learned_potential_A": [[1.28, 3.2, 6.6], [5.66, 3.94, 7.23], [4.09, 4.57, 7.15], [2.75, 3.1, 7.77], [5.61, 1.12, 8.84], [0.09, 4.37, 8.97], [4.18, 5.61, 8.88], [1.35, 0.05, 9.21], [2.71, 4.44, 9.22], [2.79, 1.27, 8.95], [0.01, 2.7, 10.01], [1.56, 0.08, 11.01], [4.09, 0.01, 10.89], [2.87, 1.45, 11.04], [2.83, 4.28, 11.06], [4.12, 2.85, 11.14], [1.57, 2.84, 11.16], [5.64, 5.7, 12.06], [2.85, 4.12, 12.95], [2.85, 1.58, 12.95], [1.43, 2.85, 13.06], [4.28, 2.85, 13.06], [0.0, 1.58, 13.17], [5.7, 4.12, 13.17], [2.85, -0.0, 14.07], [4.43, 2.85, 14.97], [1.27, 2.85, 14.97], [-0.0, 4.28, 15.07], [-0.0, 1.43, 15.07], [1.27, -0.0, 15.18], [4.43, -0.0, 15.18], [2.85, 2.85, 16.08], [5.7, 1.27, 16.98], [5.7, 4.43, 16.98], [4.28, -0.0, 17.09], [1.43, -0.0, 17.09], [2.85, 4.43, 17.2], [2.85, 1.27, 17.2], [5.7, 2.85, 18.1], [1.58, -0.0, 19.0], [4.12, -0.0, 19.0], [2.85, 1.43, 19.1], [2.85, 4.28, 19.1], [4.12, 2.85, 19.21], [1.58, 2.85, 19.21], [0.0, 5.65, 20.09], [2.85, 4.12, 21.03], [2.86, 1.58, 21.02], [1.44, 2.86, 21.12], [4.27, 2.85, 21.1], [0.01, 1.57, 21.14], [5.7, 4.1, 21.26], [2.9, 0.0, 22.16], [4.45, 2.77, 23.06], [1.25, 2.76, 23.05], [5.64, 4.24, 23.22], [5.7, 1.34, 22.93], [1.26, 5.68, 23.27], [4.5, 0.02, 23.24], [2.9, 2.78, 24.2], [0.1, 4.32, 25.14], [1.64, 5.35, 25.07], [2.44, 1.24, 25.37], [2.75, 1.21, 45.24], [5.61, 1.21, 45.22], [2.75, 1.23, 42.75], [5.58, 1.22, 42.72], [1.32, 5.5, 40.48], [1.32, 2.65, 39.54], [5.6, 1.23, 37.95], [2.75, 1.23, 37.02], [1.32, 2.65, 34.8], [1.33, 5.5, 34.77], [1.32, 2.66, 32.33], [1.32, 5.51, 32.3], [5.6, 1.23, 30.11], [2.79, 1.25, 29.16], [1.32, 5.52, 27.72], [4.2, 5.35, 26.44], [5.6, 4.06, 45.24], [2.76, 4.06, 45.22], [5.6, 4.08, 42.75], [2.73, 4.07, 42.72], [4.17, 2.65, 40.48], [4.17, 5.5, 39.54], [2.75, 4.08, 37.95], [5.6, 4.08, 37.02], [4.18, 5.5, 34.8], [4.18, 2.65, 34.77], [4.17, 5.51, 32.33], [4.17, 2.66, 32.3], [2.75, 4.08, 30.09], [5.55, 4.07, 29.15], [4.23, 2.57, 27.52], [1.35, 2.73, 26.75]], "relaxed_positions_A": [[1.28, 3.2, 6.6], [5.66, 3.94, 7.23], [4.09, 4.57, 7.15], [2.75, 3.1, 7.77], [5.61, 1.12, 8.84], [0.09, 4.37, 8.97], [4.18, 5.61, 8.88], [1.35, 0.05, 9.21], [2.71, 4.44, 9.22], [2.79, 1.27, 8.95], [0.01, 2.7, 10.01], [1.56, 0.08, 11.01], [4.09, 0.01, 10.89], [2.87, 1.45, 11.04], [2.83, 4.28, 11.06], [4.12, 2.85, 11.14], [1.57, 2.84, 11.16], [5.64, 5.7, 12.06], [2.85, 4.12, 12.95], [2.85, 1.58, 12.95], [1.43, 2.85, 13.06], [4.28, 2.85, 13.06], [0.0, 1.58, 13.17], [5.7, 4.12, 13.17], [2.85, 0.0, 14.07], [4.43, 2.85, 14.97], [1.27, 2.85, 14.97], [0.0, 4.28, 15.07], [0.0, 1.43, 15.07], [1.27, 0.0, 15.18], [4.43, 0.0, 15.18], [2.85, 2.85, 16.08], [5.7, 1.27, 16.98], [5.7, 4.43, 16.98], [4.28, 0.0, 17.09], [1.43, 0.0, 17.09], [2.85, 4.43, 17.2], [2.85, 1.27, 17.2], [5.7, 2.85, 18.1], [1.58, 0.0, 19.0], [4.12, 0.0, 19.0], [2.85, 1.43, 19.1], [2.85, 4.28, 19.1], [4.12, 2.85, 19.21], [1.58, 2.85, 19.21], [0.0, 5.65, 20.11], [2.85, 4.12, 21.03], [2.85, 1.57, 21.02], [1.43, 2.86, 21.13], [4.27, 2.85, 21.11], [0.01, 1.57, 21.14], [5.7, 4.1, 21.26], [2.89, -0.0, 22.18], [4.44, 2.78, 23.05], [1.26, 2.76, 23.05], [5.63, 4.24, 23.25], [5.7, 1.34, 22.95], [1.26, 5.67, 23.28], [4.5, 0.03, 23.22], [2.9, 2.73, 24.22], [0.09, 4.33, 25.14], [1.66, 5.3, 25.07], [2.41, 1.22, 25.38], [2.76, 1.19, 45.32], [5.62, 1.19, 45.3], [2.76, 1.21, 42.84], [5.6, 1.2, 42.8], [1.34, 5.48, 40.56], [1.34, 2.63, 39.62], [5.61, 1.21, 38.03], [2.76, 1.21, 37.1], [1.34, 2.63, 34.88], [1.34, 5.48, 34.85], [1.33, 2.63, 32.42], [1.34, 5.48, 32.38], [5.62, 1.21, 30.17], [2.82, 1.22, 29.23], [1.31, 5.51, 27.78], [4.2, 5.38, 26.51], [5.61, 4.04, 45.32], [2.77, 4.04, 45.3], [5.61, 4.06, 42.84], [2.75, 4.05, 42.8], [4.19, 2.63, 40.56], [4.19, 5.48, 39.62], [2.76, 4.06, 38.03], [5.61, 4.06, 37.1], [4.19, 5.48, 34.88], [4.19, 2.63, 34.85], [4.18, 5.48, 32.42], [4.19, 2.63, 32.38], [2.76, 4.05, 30.16], [5.58, 4.03, 29.23], [4.21, 2.59, 27.57], [1.34, 2.7, 26.79]], "largest_force_eV_per_A": 0.051}, "notes_on_the_results": {"warnings": ["MgAl₂O₄'s bare levels, and so the dipole, are those of its partly filled plane, and may be far from a real surface's. So may the line-up, where the crystals hardly bond.", "Alone, the slab of MgAl₂O₄ has rearranged, moving an atom of O by 2.8 Å. Its bare levels are that slab's, and the work is measured against it.", "The method joins the film to the table's slab again only where under 0.5 J/m² of work is left, so this joined cell is the search's own, and may not be the lowest. A lower one would have a higher work, and could have another line-up and dipole.", "The comparison with measurements had each search's own bare slabs and joined cell, so it doesn't test a work that is found this way."], "why_null": "Values of electron_barrier_eV, hole_barrier_eV, work_of_separation_J_per_m2, shortest_distance_across_A, interface_dipole_eV, other_endings and bonding that aren't known to be sound are left out."}, "run_times": ["structure search with the learned potential PET-MAD and D3 (95 atoms): 317 s on 16 vCPUs (AMD EPYC).", "r²SCAN+rVV10 potentials and edges of a bulk crystal in our DFT code (14 atoms): 4 s on 16 vCPUs (AMD EPYC).", "HSE06 band edges of a bulk crystal in our DFT code (14 atoms): 11 s on 16 vCPUs (Intel Xeon).", "r²SCAN+rVV10 relaxation of a slab in our DFT code, 7 runs (32 to 95 atoms): 50 to 360 s each on 16 vCPUs (AMD EPYC, Intel Xeon).", "r²SCAN+rVV10 single point of a slab in our DFT code, 4 runs (32 to 95 atoms): 41 to 220 s each on 16 vCPUs (AMD EPYC, Intel Xeon).", "r²SCAN+rVV10 single point of a slab in our DFT code, 3 runs (32 to 95 atoms): 88 to 623 s each on 16 vCPUs (AMD EPYC, Intel Xeon).", "r²SCAN+rVV10 single point of the table's slab in our DFT code (63 atoms): 81 s on 16 vCPUs (Intel Xeon).", "HSE06 band edges of MgAl₂O₄, at listed points and over the zone, in our DFT code (14 atoms): 17 s on 16 vCPUs (AMD EPYC)."]}